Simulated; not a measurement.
{"property": "local vibrational modes of a defect", "host": "silicon", "formula": "Si", "defect": "Au on a site of Si paired with an interstitial Li", "symbol": "Au_Si–Li_i", "charge": "-2", "space_group_of_the_host": "Fd-3m", "series": ["Local modes of an interstitial Li paired with another defect, in silicon", "Local modes of Au_Si–Li_i in silicon, by charge", "Local modes of Au_Si–Li_i(-2) across hosts"], "method": "Every value is calculated by DFT, and not measured, in the plane-wave PAW program VASP 6.6.1, and is in the meta-GGA r²SCAN unless it's under another method's name. The cell has 216 sites, on the lattice of r²SCAN in our DFT code, with one mean-value k-point, a cutoff of 500 eV and the PAW files Au_sv_GW, Li_sv_GW and Si. Its charge has a uniform background, and its forces no correction for that. Each run began with a rough one in PBEsol, from neutral atoms, whose mismatch in charge can set off a BRMIX warning there. The form and spin that it starts from were the lowest at this charge in HSE06, in a search of many sites, shapes and spins in our DFT code, on an earlier build, in which this charge is stable for some Fermi levels. That leaves out states whose carrier spreads into the host's bands. Such a search misses a lower form in about 4% of cases. r²SCAN relaxed that start, and moved the light atom (Li#1) by ±0.02 Å along three axes. The other force constants began as the perfect supercell's in r²SCAN, with guessed springs for new bonds. Those that a local mode needs were then calculated, by further moves along it, until at least 95% of it lay along calculated moves. That analysis is by our own code. To compare methods, r²SCAN, the screened hybrid HSE06 and the GGAs PBEsol and RPBE were each set to relax the defect in a cell of 64 sites with one k-point, and to move one light atom there along its stiffest axis. All keep that one lattice. Each method's own would change its values. There is no dispersion term, spin–orbit coupling, temperature or zero-point expansion of the lattice.", "lab_check": "For modes of heavier atoms, r²SCAN passed a check against 45 measured lines in semiconductors, with none in an oxide. It found no mode for one. Its harmonic values of the rest were 2.0% off on average and 9% at worst, and its changes between defects in one host were 8% off, with the right sign in 269 of the 270 that were over 3%. HSE06 was about 2% off, and PBEsol and RPBE 3 to 4% too low. Over both H and heavier atoms, 45 isotope shifts were 4.6% off. Most of the measured lines were read in abstracts, reviews and tables, and no mode in a gap of the host's bands was among them.", "known_error": "In four defects in silicon, a 2×2×2 k-mesh changed the local modes in this cell by at most 1.3%. But it changed the two of H beside Pt by 6% and 25%, and H beside Ag didn't converge on it, so a defect with a deep level and a soft bond can be much further off. Harder PAW files at 950 eV changed 115 defects' modes by 0.5% on average and 7% at most. Moving every atom changed three defects' by at most 0.2%. A mode near a band's edge can count as local in one cell and not in another, and one can be missed if it's weakly localised, above all in a gap, or if it lies mostly on a displaced neighbour. Under 1,000 cm⁻¹ HSE06's values, which come from its forces, are now and then rough. ", "definitions": "A local mode here lies outside the perfect crystal's phonon bands (over 1% above their top, or in a gap and 2.5% clear of them), and has at least 30% of its kinetic energy on the light atoms and their neighbours. The defect's other atoms may have modes of their own, which are given apart, and only where they were calculated and lie over 2% above the bands. The point group is that of the atoms within about 3 Å of the defect, to 0.05 Å. Modes that it makes degenerate are given as one, at their mean, since the cell's shape and its k-points can split them, and can lower the point group too. Wavenumbers are harmonic unless they're called anharmonic, and are for each element's commonest isotope. Whether a mode shows in infrared absorption or Raman scattering isn't calculated. A light atom's force constants and own wavenumbers are with every other atom held, along its three principal axes, and aren't lines of a spectrum. Its quartiles are those of the wavenumbers among which its kinetic energy along that axis is shared once all atoms move. Inside the host's bands these are rough, since they rest mostly on the perfect crystal's force constants, and are no sharp lines. A small v is a vacancy.", "notes": ["In the search this charge was stable over less than 0.15 eV of Fermi levels in HSE06 and not stable in r²SCAN, so it may not occur in equilibrium."], "structure_in_r²SCAN": {"shape": "One Li lies between the sites, with 1 Au at 2.40 Å and 9 Si at 2.48 to 2.76 Å. One Au lies on a 4-fold site of Si, with 4 Si at 2.33 to 2.40 Å and 1 Li at 2.40 Å. Those two atoms are 2.40 Å apart.", "point_group": "C3v", "atoms_Å": {"Li#1": "0.000 0.000 0.000", "Au#2": "-1.388 -1.388 1.387", "Si#3": "-1.411 1.443 -1.442", "Si#4": "1.443 -1.411 -1.442", "Si#5": "1.441 1.442 1.413", "Si#6": "-2.689 0.038 -0.039", "Si#7": "0.038 -2.689 -0.039", "Si#8": "0.037 0.037 2.689", "Si#9": "0.036 2.755 -0.035", "Si#10": "2.754 0.036 -0.035", "Si#11": "0.036 0.036 -2.754"}, "largest_force_left_eV/Å": 0.007}, "electrons_in_r²SCAN": {"net_spin_μB": 0, "least_gap_within_one_spin_at_the_k_point_eV": 0.36, "energies_of_other_net_spins_above_it_unrelaxed_with_64_sites_and_one_k_point_eV": {"2 μB": 0.51}}, "top_of_the_host's_phonon_bands_in_r²SCAN": "519 cm⁻¹, from the force constants of a perfect cell of 216 sites.", "local_modes": "In r²SCAN none was found about Li#1, whose motion is shared among the host's own modes, or only weakly localised.", "light_atoms_in_r²SCAN": [{"atom": "Li#1", "neighbours_Å": {"Au#2": 2.403, "Si#5": 2.481, "Si#4": 2.481, "Si#3": 2.481, "Si#7": 2.689, "Si#8": 2.689, "Si#6": 2.689, "Si#11": 2.755, "Si#10": 2.755, "Si#9": 2.755}, "principal_axes": [{"axis": "-0.58 -0.59 0.57", "force_constant_eV/Å²": 5.81, "own_wavenumber_cm⁻¹": 474, "quartiles_cm⁻¹": [450, 490, 510]}, {"axis": "-0.71 0.70 0.01", "force_constant_eV/Å²": 3.76, "own_wavenumber_cm⁻¹": 382, "quartiles_cm⁻¹": [330, 360, 400]}, {"axis": "0.40 0.40 0.82", "force_constant_eV/Å²": 3.71, "own_wavenumber_cm⁻¹": 379, "quartiles_cm⁻¹": [330, 360, 390]}]}], "own_wavenumber_of_Li#1_along_its_stiffest_axis": {"by_method_with_64_sites_and_one_k_point_cm⁻¹": {"r²SCAN": 470, "HSE06": 473, "PBEsol": 459, "RPBE": 463}, "methods'_range_as_%_of_their_mean": 3.1}, "bonds_by_method_with_64_sites_and_one_k_point_Å": {"Li#1–Au#2": {"r²SCAN": 2.404, "HSE06": 2.4, "PBEsol": 2.418, "RPBE": 2.428}}, "host_crystal": {"primitive_cell_Å": ["0.0000 2.7221 -2.7221", "-2.7221 -2.7221 0.0000", "0.0000 2.7221 2.7221"], "supercell_matrices": {"216 sites": [[-3, -6, -3], [-3, 0, 3], [-3, 0, -3]], "64 sites": [[-2, -4, -2], [-2, 0, 2], [-2, 0, -2]]}}, "run_times": ["r²SCAN relaxation, force constants and local modes, in VASP, in the main cell (217 atoms): 15,925 s on 32 vCPUs (AMD EPYC).", "r²SCAN relaxation and displacements, in VASP, in the small cell (65 atoms): 681 s on 16 vCPUs (Intel Xeon).", "HSE06 relaxation and displacements, in VASP, in the small cell (65 atoms): 871 s on 16 vCPUs (AMD EPYC).", "PBEsol relaxation and displacements, in VASP, in the small cell (65 atoms): 139 s on 16 vCPUs (AMD EPYC).", "RPBE relaxation and displacements, in VASP, in the small cell (65 atoms): 81 s on 16 vCPUs (AMD EPYC).", "r²SCAN single point at another spin, in VASP, in the small cell (65 atoms): 104 s on 16 vCPUs (AMD EPYC)."]}